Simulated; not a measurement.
{"property": "how strain changes a point defect's energies", "host": "bixbyite Y2O3", "formula": "Y2O3", "defect": "Ca on a site of Y paired with Ge on a site of Y", "symbol": "Ca_Y–Ge_Y", "method": "Plane-wave PAW DFT, in a supercell of 160 sites with one k-point away from Γ, Gaussian smearing of 0.01 eV and no symmetry, at 0 K and without vibrations, dispersion or spin–orbit coupling. Each charge starts from its own lowest site, structure and spin, which a search of many sites, rebonded shapes and random moves had found in r²SCAN and HSE06, without strain and with an older build. HSE06 relaxed the atoms to 0.005 eV/Å without strain, and to 0.01 at each strain of the series. DD-r²SCAN and r²SCAN each moved the atoms again, without strain. Each method has its own lattice and elastic constants, and its cutoff's middle is 510 eV in HSE06, 570 eV in DD-r²SCAN and 570 eV in r²SCAN. DD-r²SCAN is a dielectric-dependent global hybrid on r²SCAN, whose 26.7% of exact exchange is the inverse of r²SCAN's optical permittivity. Each relaxed cell was searched for lower electronic states, with an open shell's net spin held. A strained one starts from the unstrained structure and magnetic order, so another form may come lower under strain. Dipoles come from the stress less the perfect supercell's, averaged over the defect's own symmetry. Charged formation energies have Kumagai and Oba's correction, with r²SCAN's static permittivity and its slope in the strain. Their dipoles take the band edge's own slope, in place of the program's estimated offset.", "known_error": "Against measurements, and as a share of their mean size, HSE06 missed the volumes of 12 dopants in Si, Ge, GaAs and diamond by 20% on average, the pressure shifts of 16 levels in Si, Ge, GaAs and InP by 19%, and the traceless dipoles of 6 defects in Si and diamond by 26%, with every clear sign right. Most of those levels' shifts are largely the band's own. No other host was checked, and so no oxide or nitride.", "definitions": "Strain and stress are positive in tension. The conventional cell's a lies along x and its b in the plane of x and y, and tensors are listed as xx, yy, zz, yz, xz and xy. The elastic dipole is minus the formation energy's slope in the strain, with the atoms' chemical potentials fixed. The relaxation volume is that energy's slope in the pressure, where 1 Å³ is 6.24 meV/GPa. It's the crystal's change of volume at a fixed number of sites. An atom's listed neighbours are only its nearest, and may leave out bonds that are over about a tenth longer. A charged defect's values depend on where its electrons go, and have the Fermi level tied to the valence band's top unless they name the conduction band. Where a strain splits either edge, dipoles and slopes take its mean, while the series takes the highest valence state and the lowest conduction one. Under biaxial strain the crystal is a film on the named plane with a free face, and under uniaxial stress a bar along the named direction with free sides, both by linear elasticity. Slopes are for the printed orientation under each equivalent plane or direction. The series takes at each sign the one that lowers the energy most, as if the defect could turn. Each charge is oriented and turned by itself, so the difference of two charges' printed slopes needn't be a level's. The values hold only for the printed form and its copies under the host's symmetry. Any form on an unlike site or along an unlike bond wasn't strained, though it can lie close in energy and have slopes of the other sign.", "notes": ["By the search it can also take the charge -4, -3 and -2, at which it wasn't strained.", "All the methods share a supercell and k-point that needn't have the host's symmetry. Where an unpaired electron has nearly equal orbitals to choose from, that can pick one or turn the dipole."], "host_crystal": {"space_group": "Ia-3", "a_b_c_Å": {"HSE06": [10.587, 10.587, 10.587], "DD-r²SCAN": [10.566, 10.566, 10.566], "r²SCAN": [10.609, 10.609, 10.609]}, "volume_per_atom_Å3": {"HSE06": 14.83, "DD-r²SCAN": 14.75, "r²SCAN": 14.93}, "bulk_modulus_GPa": {"HSE06": 149, "DD-r²SCAN": 156, "r²SCAN": 149}, "elastic_constants_in_HSE06_GPa": {"C11": 226, "C12": 110, "C44": 76}, "band_gap_eV": {"HSE06": 5.69, "DD-r²SCAN": 6.87, "r²SCAN": 4.67}, "gap_under_pressure_meV_per_GPa": {"HSE06": 28.9, "DD-r²SCAN": 29.2, "r²SCAN": 27.2}, "dipole_to_add_per_unit_charge_for_the_conduction_band_in_HSE06_eV": [4.3, 4.3, 4.3, 0.0, 0.0, 0.0]}, "states": [{"charge": 2, "net_spin_μB": 2, "structure_in_HSE06": {"point_group_within_0.04_Å": "1", "in_words": "One Ca has 5 O at 2.30 to 2.38 Å and 1 O at 2.67 Å, and lies on a site of Y, which in the perfect crystal has 6 neighbours at a mean 2.28 Å. One Ge has 4 O at 1.78 to 1.80 Å, and lies 0.33 Å from a site of Y, which in the perfect crystal has 6 neighbours at a mean 2.28 Å. The host's other largest moves are O by 0.65 Å, O by 0.64 Å, O by 0.43 Å and O by 0.38 Å. The largest moments, in μB, are 0.81 on O and 0.78 on O.", "nearest_atoms_Å": ["Ca -1.33 -1.35 0.01", "Ge 1.33 1.35 -0.01", "O 0.44 0.28 -1.12", "O 2.40 0.31 0.97", "O 2.43 2.41 -0.95", "O 0.37 2.46 1.02", "O -2.82 -2.41 1.41", "O -2.38 -2.72 -1.52", "O -2.68 0.21 -1.08", "O 0.13 -2.84 1.12", "O -0.40 -0.10 1.80", "O -0.46 2.82 -1.79"]}, "Bader_charges_and_volumes_in_HSE06": "Ca +1.60 e and 12.4 Å³; Ge +2.46 e and 7.8 Å³; the perfect host's O -1.49 e and 16.2 Å³; the perfect host's Y +2.23 e and 12.8 Å³", "elastic_dipole_eV": {"HSE06": [-3.5, 0.2, -2.6, 0.0, -0.4, 0.5], "DD-r²SCAN": [-4.2, -1.0, -3.5, 0.1, -0.4, 0.5], "r²SCAN": [-5.5, -0.4, -4.5, -0.6, -0.7, 0.1]}, "relaxation_volume_Å3": {"HSE06": -2.1, "DD-r²SCAN": -3.0, "r²SCAN": -3.7}, "relaxation_volume_with_the_Fermi_level_at_the_conduction_band_Å3": {"HSE06": 7.2, "DD-r²SCAN": 6.3, "r²SCAN": 5.0}, "slopes_of_the_formation_energy": {"meV_per_%_of_biaxial_strain": {"(0 0 1)": {"HSE06": 8, "DD-r²SCAN": 18, "r²SCAN": 15}, "(0 1 0)": {"HSE06": 63, "DD-r²SCAN": 67, "r²SCAN": 96}, "(1 0 0)": {"HSE06": -11, "DD-r²SCAN": 3, "r²SCAN": -7}}, "meV_per_%_of_strain_under_uniaxial_stress": {"[1 1 0]": {"HSE06": -2, "DD-r²SCAN": 1, "r²SCAN": 5}, "[1 -1 0]": {"HSE06": 9, "DD-r²SCAN": 14, "r²SCAN": 7}, "[1 0 -1]": {"HSE06": 21, "DD-r²SCAN": 22, "r²SCAN": 30}, "[1 0 1]": {"HSE06": 30, "DD-r²SCAN": 32, "r²SCAN": 47}, "[0 1 -1]": {"HSE06": -4, "DD-r²SCAN": 2, "r²SCAN": -10}, "[0 1 1]": {"HSE06": -5, "DD-r²SCAN": 0, "r²SCAN": 5}}}}, {"charge": 1, "net_spin_μB": 1, "structure_in_HSE06": {"point_group_within_0.04_Å": "1", "in_words": "One Ca has 5 O at 2.31 to 2.37 Å and 1 O at 2.58 Å, and lies on a site of Y, which in the perfect crystal has 6 neighbours at a mean 2.28 Å. One Ge has 4 O at 1.79 to 1.82 Å, and lies 0.31 Å from a site of Y, which in the perfect crystal has 6 neighbours at a mean 2.28 Å. The host's other largest moves are O by 0.64 Å, O by 0.59 Å and O by 0.41 Å. The largest moments, in μB, are 0.80 on O.", "nearest_atoms_Å": ["Ca -1.31 -1.34 0.01", "Ge 1.31 1.34 -0.01", "O 2.47 2.37 -0.91", "O 0.49 0.16 -1.07", "O 0.42 2.41 1.14", "O 2.41 0.29 0.98", "O -2.38 -2.71 -1.51", "O -2.82 -2.40 1.43", "O -2.66 0.23 -1.06", "O 0.14 -2.85 1.13", "O -0.41 -0.12 1.84"]}, "Bader_charges_and_volumes_in_HSE06": "Ca +1.60 e and 12.3 Å³; Ge +2.46 e and 7.8 Å³", "elastic_dipole_eV": {"HSE06": [-6.8, -3.7, -5.1, -1.4, 0.9, -1.0], "DD-r²SCAN": [-7.9, -4.9, -6.3, -1.5, 0.7, -1.0], "r²SCAN": [-7.7, -4.5, -6.0, -1.6, 0.8, -0.9]}, "relaxation_volume_Å3": {"HSE06": -5.6, "DD-r²SCAN": -6.5, "r²SCAN": -6.5}, "relaxation_volume_with_the_Fermi_level_at_the_conduction_band_Å3": {"HSE06": -1.0, "DD-r²SCAN": -1.9, "r²SCAN": -2.2}, "slopes_of_the_formation_energy": {"meV_per_%_of_biaxial_strain": {"(0 0 1)": {"HSE06": 56, "DD-r²SCAN": 65, "r²SCAN": 61}, "(0 1 0)": {"HSE06": 82, "DD-r²SCAN": 93, "r²SCAN": 92}, "(1 0 0)": {"HSE06": 22, "DD-r²SCAN": 33, "r²SCAN": 28}}, "meV_per_%_of_strain_under_uniaxial_stress": {"[1 1 0]": {"HSE06": 34, "DD-r²SCAN": 39, "r²SCAN": 35}, "[1 -1 0]": {"HSE06": 10, "DD-r²SCAN": 14, "r²SCAN": 14}, "[1 0 -1]": {"HSE06": 44, "DD-r²SCAN": 46, "r²SCAN": 47}, "[1 0 1]": {"HSE06": 22, "DD-r²SCAN": 29, "r²SCAN": 27}, "[0 1 -1]": {"HSE06": -8, "DD-r²SCAN": -4, "r²SCAN": -7}, "[0 1 1]": {"HSE06": 26, "DD-r²SCAN": 31, "r²SCAN": 30}}}}, {"charge": 0, "net_spin_μB": 0, "structure_in_HSE06": {"point_group_within_0.1_Å": "1", "in_words": "One Ge has 4 O at 1.79 to 1.81 Å, and lies 0.27 Å from a site of Y, which in the perfect crystal has 6 neighbours at a mean 2.28 Å. One Ca has 5 O at 2.27 to 2.40 Å and 1 O at 2.63 Å, and lies on a site of Y, which in the perfect crystal has 6 neighbours at a mean 2.28 Å. The host's other largest moves are O by 0.62 Å, O by 0.55 Å, O by 0.35 Å and O by 0.35 Å.", "nearest_atoms_Å": ["Ge 1.49 0.06 -1.32", "Ca -1.50 -0.06 1.32", "O 0.45 0.93 -0.16", "O 0.54 -1.11 -2.33", "O 2.44 -1.11 -0.30", "O 2.58 0.88 -2.51", "O 0.13 -1.19 2.42", "O -2.39 -1.70 -0.07", "O -2.73 1.27 -0.20", "O -2.36 1.64 2.75", "O -2.82 -1.32 2.88", "O 3.20 1.73 0.17", "O -0.23 1.73 -2.80"]}, "Bader_charges_and_volumes_in_HSE06": "Ge +2.46 e and 7.7 Å³; Ca +1.59 e and 12.4 Å³", "elastic_dipole_eV": {"HSE06": [-5.1, -9.1, -5.7, -0.1, 1.7, -0.2], "DD-r²SCAN": [-6.2, -10.4, -6.9, -0.1, 1.9, -0.2], "r²SCAN": [-5.8, -9.7, -6.3, -0.1, 1.7, -0.2]}, "relaxation_volume_Å3": {"HSE06": -7.1, "DD-r²SCAN": -8.0, "r²SCAN": -7.8}, "slopes_of_the_formation_energy": {"meV_per_%_of_biaxial_strain": {"(0 0 1)": {"HSE06": 85, "DD-r²SCAN": 98, "r²SCAN": 91}, "(0 1 0)": {"HSE06": 19, "DD-r²SCAN": 27, "r²SCAN": 23}, "(1 0 0)": {"HSE06": 99, "DD-r²SCAN": 111, "r²SCAN": 103}}, "meV_per_%_of_strain_under_uniaxial_stress": {"[1 1 0]": {"HSE06": 37, "DD-r²SCAN": 41, "r²SCAN": 38}, "[1 -1 0]": {"HSE06": 32, "DD-r²SCAN": 38, "r²SCAN": 35}, "[1 0 -1]": {"HSE06": 28, "DD-r²SCAN": 33, "r²SCAN": 30}, "[1 0 1]": {"HSE06": -13, "DD-r²SCAN": -11, "r²SCAN": -11}, "[0 1 -1]": {"HSE06": 38, "DD-r²SCAN": 44, "r²SCAN": 40}, "[0 1 1]": {"HSE06": 42, "DD-r²SCAN": 46, "r²SCAN": 42}}}}], "levels": [{"transition": "(+2/+1)", "notes": ["In r²SCAN it lies outside the gap."], "above_the_valence_band_eV": {"HSE06": 0.53, "DD-r²SCAN": 1.28, "r²SCAN": -0.12}, "growth_of_its_distance_from_the_valence_band_meV_per_GPa": {"HSE06": -22, "DD-r²SCAN": -22, "r²SCAN": -17}, "growth_of_its_distance_from_the_conduction_band_meV_per_GPa": {"HSE06": 51, "DD-r²SCAN": 51, "r²SCAN": 45}}, {"transition": "(+1/0)", "notes": ["These charges' lowest forms are different centres, on unlike sites, along unlike axes or with their parts exchanged. So this level and its shifts hold only if the defect can move from one to the other."], "above_the_valence_band_eV": {"HSE06": 0.96, "DD-r²SCAN": 1.73, "r²SCAN": 0.26}, "growth_of_its_distance_from_the_valence_band_meV_per_GPa": {"HSE06": -10, "DD-r²SCAN": -9, "r²SCAN": -8}, "growth_of_its_distance_from_the_conduction_band_meV_per_GPa": {"HSE06": 39, "DD-r²SCAN": 39, "r²SCAN": 35}}], "agreement_of_the_methods": "Each of the defect's volumes and slopes has 3 methods. Of the 34 that aren't close to zero, they differ on the sign of 2 (the biaxial slope for the charge +2 on (1 0 0) and the uniaxial slope for the charge +2 on [0 1 -1]), and their range is a median 17% of the largest size. They agree on the order of the charges' volumes.", "series_in_HSE06": {"hydrostatic_pressure": {"volume_change_%": [-1.5, 0.0, 1.5], "pressure_GPa": [2.31, 0.0, -2.16], "band_gap_eV": [5.75, 5.685, 5.621], "charge_+2": {"change_in_formation_energy_meV": [-36, 0, 20], "the_same_at_the_conduction_band_meV": [93, 0, -109], "mean_distance_from_Ca_to_its_5_nearest_O_Å": [2.32, 2.335, 2.349], "mean_distance_from_Ge_to_its_4_nearest_O_Å": [1.784, 1.788, 1.792]}, "charge_+1": {"change_in_formation_energy_meV": [-86, 0, 68], "the_same_at_the_conduction_band_meV": [-21, 0, 4], "mean_distance_from_Ca_to_its_6_nearest_O_Å": [2.366, 2.383, 2.4], "mean_distance_from_Ge_to_its_4_nearest_O_Å": [1.798, 1.8, 1.802]}, "charge_0": {"change_in_formation_energy_meV": [-108, 0, 91], "mean_distance_from_Ge_to_its_4_nearest_O_Å": [1.804, 1.806, 1.808], "mean_distance_from_Ca_to_its_5_nearest_O_Å": [2.338, 2.35, 2.363]}, "(+2/+1)_above_the_valence_band_eV": [0.481, 0.53, 0.579], "(+1/0)_between_different_centres_above_the_valence_band_eV": [0.936, 0.958, 0.982]}, "biaxial_strain_on_(0 0 1)_unless_another_is_named": {"strain_%": [-2.0, -1.0, 0.0, 1.0, 2.0], "stress_GPa": [-4.82, -2.34, 0.0, 2.22, 4.31], "volume_change_per_unit_strain": 1.02, "band_gap_eV": [5.732, 5.714, 5.685, 5.617, 5.537], "rise_of_the_valence_top_beyond_its_mean_slope_meV": [33, 13, 0, 23, 56], "charge_+2": {"plane": ["(0 1 0)", "(0 1 0)", null, "(1 0 0)", "(1 0 0)"], "change_in_formation_energy_meV": [-175, -65, 0, 16, 27], "the_same_at_the_conduction_band_meV": [-82, -8, 0, -120, -270], "mean_distance_from_Ca_to_its_5_nearest_O_Å": [2.305, 2.319, 2.335, 2.344, 2.353], "mean_distance_from_Ge_to_its_4_nearest_O_Å": [1.781, 1.785, 1.788, 1.79, 1.792]}, "charge_+1": {"plane": ["(0 1 0)", "(0 1 0)", null, "(1 0 0)", "(1 0 0)"], "change_in_formation_energy_meV": [-193, -83, 0, 31, 49], "the_same_at_the_conduction_band_meV": [-146, -55, 0, -37, -100], "mean_distance_from_Ca_to_its_6_nearest_O_Å": [2.364, 2.373, 2.383, 2.396, 2.409], "mean_distance_from_Ge_to_its_4_nearest_O_Å": [1.797, 1.798, 1.8, 1.801, 1.802]}, "charge_0": {"plane": ["(1 0 0)", "(1 0 0)", null, "(0 1 0)", "(0 1 0)"], "change_in_formation_energy_meV": [-239, -109, 0, 9, 0], "mean_distance_from_Ge_to_its_4_nearest_O_Å": [1.802, 1.804, 1.806, 1.807, 1.807], "mean_distance_from_Ca_to_its_5_nearest_O_Å": [2.33, 2.34, 2.35, 2.358, 2.366]}, "(+2/+1)_above_the_valence_band_eV": [0.512, 0.512, 0.53, 0.545, 0.552], "(+1/0)_between_different_centres_above_the_valence_band_eV": [0.913, 0.932, 0.958, 0.936, 0.909]}, "uniaxial_stress_along_[1 1 0]_unless_another_is_named": {"strain_%": [-1.0, 0.0, 1.0], "stress_GPa": [-1.86, 0.0, 1.8], "volume_change_per_unit_strain": 0.41, "band_gap_eV": [5.696, 5.685, 5.658], "rise_of_the_valence_top_beyond_its_mean_slope_meV": [5, 0, 8], "charge_+2": {"direction": ["[1 0 1]", null, "[0 1 1]"], "change_in_formation_energy_meV": [-31, 0, 3], "the_same_at_the_conduction_band_meV": [-9, 0, -52], "mean_distance_from_Ca_to_its_5_nearest_O_Å": [2.327, 2.335, 2.339], "mean_distance_from_Ge_to_its_4_nearest_O_Å": [1.786, 1.788, 1.788]}, "charge_+1": {"direction": ["[1 0 -1]", null, "[0 1 -1]"], "change_in_formation_energy_meV": [-44, 0, -4], "the_same_at_the_conduction_band_meV": [-33, 0, -31], "mean_distance_from_Ca_to_its_6_nearest_O_Å": [2.379, 2.383, 2.389], "mean_distance_from_Ge_to_its_4_nearest_O_Å": [1.798, 1.8, 1.8]}, "charge_0": {"direction": ["[0 1 1]", null, "[1 0 1]"], "change_in_formation_energy_meV": [-45, 0, -16], "mean_distance_from_Ge_to_its_4_nearest_O_Å": [1.805, 1.806, 1.806], "mean_distance_from_Ca_to_its_5_nearest_O_Å": [2.346, 2.35, 2.357]}, "(+2/+1)_above_the_valence_band_eV": [0.517, 0.53, 0.523], "(+1/0)_between_different_centres_above_the_valence_band_eV": [0.957, 0.958, 0.946]}}, "run_times": ["HSE06 relaxation and search for lower states of the perfect supercell, in the DFT code (160 atoms): 39 s on one H200.", "HSE06 relaxation and search for lower states, in the DFT code, 3 runs (160 atoms): 51 to 58 s each on one H100.", "HSE06 relaxations and searches for lower states under strain of the perfect supercell, in the DFT code, 4 runs (160 atoms): 62 to 134 s each on one H200.", "HSE06 relaxations and searches for lower states under strain of the perfect supercell, in the DFT code, 3 runs (160 atoms): 72 to 123 s each on one H100.", "HSE06 relaxations and searches for lower states under strain, in the DFT code, 3 runs (160 atoms): 271 to 332 s each on one H100.", "DD-r²SCAN relaxation and search for lower states of the perfect supercell, in the DFT code (160 atoms): 51 s on one H200.", "DD-r²SCAN relaxation and search for lower states, in the DFT code, 3 runs (160 atoms): 60 to 76 s each on one H100.", "r²SCAN relaxation and search for lower states of the perfect supercell, in the DFT code (160 atoms): 117 s on 16 vCPUs (AMD EPYC).", "r²SCAN relaxation and search for lower states, in the DFT code, 3 runs (160 atoms): 214 to 432 s each on 16 vCPUs (Intel Xeon 6975P-C)."]}